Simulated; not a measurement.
{"subject": "Diffusion of Al along the coincidence interface of Cu(111) with Al-terminated wurtzite AlN(0001)", "series": ["Solutes and the host's own atoms diffusing along the coincidence interface of Cu(111) with Al-terminated wurtzite AlN(0001), in which the moving element changes", "Diffusion of Al along interfaces of Cu (fcc), in which the liner or cap changes"], "method": "Plane-wave PAW r²SCAN, at a cutoff of 510 eV, with no spin–orbit coupling, zero-point energy, tunnelling or entropy. The periodic cell has 163 sites and one defect, 9.1 Å from its images. Its size is fixed, as are the atoms at its second interface, 14.5 Å away through the Cu and 10.3 Å on the other side. The perfect crystal's cell has 108 sites, and meshes that are about as dense. A learned potential proposed the defect's forms and the hops between them, some of several atoms at once, from 4.5 Å into the Cu, where heights are negative, to 1.0 Å beyond the interface. The guest wasn't tried on the sites of the AlN or inside that, where it may lie lower. An optimiser of ours then relaxed on r²SCAN's forces the forms that might be lowest, and the forms and saddles of the lowest routes, aiming at 0.03 eV/Å, on 6 k-points and with a Gaussian smearing of 0.25 eV. Those runs had no spin. Hops in which atoms pass from site to site in a ring round the cell were left out. Each relaxed hop was traced from end to end, in steps that move no atom by more than about 1 Å, so a short one may have no points but its ends and its top. No frequencies were calculated. Each energy is a single point on 34 k-points, with a search for lower electronic states, extrapolated from a smearing of 0.15 eV. There the program solves a few k-points and interpolates to the rest, and the search's trials take a coarser mesh. The other methods are such single points on r²SCAN's deciding structures, on 34 k-points, scaled to their own volume of Cu: PBEsol (480 eV, lengths × 0.9964) and RPBE (480 eV, lengths × 1.0269). Lengths, charges and moments are r²SCAN's. A route is a chain of hops that carries Al on without end, at least partly along the named direction, and its migration barrier is its highest point over that defect's lowest form. A guest and its vacancy or extra atom travel together, within about half the cell's width, so routes on which they part are left out. Each activation energy counts from the lowest state in its own cell, so where the interface binds the mover it can have a higher one than the crystal and still carry more. An activation energy adds the cost of forming that defect from the lowest state of Al in the same cell, with the host's atoms taken from or given to the perfect crystal.", "known_errors": "In random cases without a gap, a second search, twice as hard and on another potential, changed the easiest direction's value by 0.03 eV on average (2% of the mean value), and by over 0.1 eV in 4 of 32, and the other direction's by 0.02 eV on average (1% of the mean value), and by over 0.1 eV in 3 of 32. In tests, mostly of metals' grain boundaries, a new search in a cell of about twice the area changed the easiest direction's value by 0.15 eV on average (8% of the mean value), and by over 0.1 eV in 7 of 12, and the other direction's by 0.13 eV on average (6% of the mean value), and by over 0.1 eV in 3 of 11. One ordered boundary or interface at 0 K isn't a real one, which is more disordered and has many routes.", "lab_check": "This sort missed its lab check, of activation energies along wires' interfaces. Differences between liners or caps were off by 0.39 eV, or 128% of their measured size. Real liners and caps are often amorphous, and ours are crystals.", "clean_interface": {"method": "r²SCAN", "surface_cells_of_wire_and_partner": [13, 9], "angle_between_their_shortest_lattice_vectors_deg": 13.9, "wire_strain_percent": 0, "partner_principal_strains_percent": [-2.2, -2.2], "wire_thickness_A": 14.5, "partner_thickness_A": 10.4, "wire_atoms_in_a_full_layer": 13, "wire_atoms_added_at_the_interface": 0, "wires_outer_layers": [{"atoms": 13, "spacing_from_the_partners_first_layer_A": 2.35}], "pairs_across_the_interface": {"Cu-Al": {"shortest_A": 2.49, "within_3.04_A": {"pairs_per_nm2": 26.4, "mean_A": 2.69}}, "Cu-N": {"shortest_A": 2.97}}, "work_of_separation_J_m2": 3.15, "work_of_parting_one_layer_within_the_wire_J_m2": 2.78, "found_by": "learned potentials' searches over translations and the number of the wire's atoms, with the lowest forms relaxed in r²SCAN. The orientation and termination were chosen, and the interface was kept sharp."}, "in_the_perfect_crystal": [{"defect": "Al on a site", "searched": {"PET-MAD": {"starts": 5, "forms": 1}, "r²SCAN": {"forms": 1}}, "forms": [{"form": "A", "Al": {"neighbours_A": {"Cu": [2.54, 2.54, 2.54, 2.54, 2.54, 2.54, 2.54, 2.55, 2.55, 2.55, 2.55, 2.55]}, "next_atom_beyond_those_A": 3.58, "Voronoi_volume_A3": 11.7, "from_the_nearest_Cu_site_A": 0.0, "Bader_charge_e": 1.75}, "over_the_lowest_form_eV": {"r²SCAN": 0.0}}], "lowest_form_over_the_lowest_state_of_Al_here_eV": {"r²SCAN": 0.0, "PBEsol": 0.0, "RPBE": 0.0}}, {"defect": "Al in place of Cu, with one Cu vacancy", "searched": {"PET-MAD": {"starts": 20, "forms": 8, "paths": 22}, "r²SCAN": {"forms": 8, "paths": 2, "further_tops_looked_at": 5}}, "forms": [{"form": "A", "Al": {"neighbours_A": {"Cu": [2.51, 2.51, 2.51, 2.51, 2.53, 2.53, 2.57, 2.57, 2.57, 2.57, 2.6]}, "next_atom_beyond_those_A": 3.5, "Voronoi_volume_A3": 12.6, "from_the_nearest_Cu_site_A": 0.07, "Bader_charge_e": 1.7}, "emptiest_Cu_site_before_it_was_emptied": {"neighbours_A": {"Cu": [2.53, 2.53, 2.53, 2.53, 2.53, 2.53, 2.53, 2.53, 2.53, 2.53, 2.53, 2.53]}, "next_atom_beyond_those_A": 3.58, "Voronoi_volume_A3": 11.4}, "nearest_atom_to_that_site_now_A": 2.46, "Al_to_that_A": 2.46, "over_the_lowest_form_eV": {"r²SCAN": 0.0}}, {"form": "B", "Al": {"neighbours_A": {"Cu": [2.54, 2.54, 2.54, 2.54, 2.54, 2.54, 2.54, 2.54, 2.55, 2.55, 2.55, 2.55]}, "next_atom_beyond_those_A": 3.58, "Voronoi_volume_A3": 11.6, "from_the_nearest_Cu_site_A": 0.02, "Bader_charge_e": 1.77}, "emptiest_Cu_site_before_it_was_emptied": {"neighbours_A": {"Cu": [2.53, 2.53, 2.53, 2.53, 2.53, 2.53, 2.53, 2.53, 2.53, 2.53, 2.53, 2.53]}, "next_atom_beyond_those_A": 3.58, "Voronoi_volume_A3": 11.4}, "nearest_atom_to_that_site_now_A": 2.49, "Al_to_that_A": 3.56, "over_the_lowest_form_eV": {"r²SCAN": 0.02}}], "lowest_form_over_the_lowest_state_of_Al_here_eV": {"r²SCAN": 1.13, "PBEsol": 1.2, "RPBE": 0.99}, "main_hops": [{"hop": 1, "between_forms": ["A", "A"], "atoms_that_move_A": [["Al", 2.38]], "Al_at_the_top": {"neighbours_A": {"Cu": [2.35, 2.35, 2.35, 2.35, 2.73, 2.73, 2.73, 2.73]}, "next_atom_beyond_those_A": 3.31, "Voronoi_volume_A3": 14.5, "Bader_charge_e": 1.72}, "top_over_its_two_ends_eV": {"r²SCAN": [0.68, 0.68]}, "top_over_the_lowest_form_eV": {"r²SCAN": 0.68}}, {"hop": 2, "between_forms": ["A", "B"], "atoms_that_move_A": [["Cu", 2.46]], "Cu_at_the_top": {"neighbours_A": {"Cu": [2.33, 2.34, 2.35, 2.35, 2.7, 2.72, 2.74], "Al": [2.7]}, "next_atom_beyond_those_A": 3.29, "Voronoi_volume_A3": 14.4, "Bader_charge_e": 0.02}, "top_over_its_two_ends_eV": {"r²SCAN": [0.76, 0.74]}, "top_over_the_lowest_form_eV": {"r²SCAN": 0.76}}], "lowest_route_in_any_direction": {"hops_in_a_repeat": 7, "repeat_A": 2.53, "highest_hop": 2, "migration_barrier_eV": {"r²SCAN": 0.76, "PBEsol": 0.78, "RPBE": 0.65}}}, {"defect": "Al as an interstitial, or on a site beside an interstitial Cu atom", "not_calculated": "The learned potential put this defect's forms, and any routes that it found, over 1 eV above another's."}], "at_the_interface": [{"defect": "Al on a site", "searched": {"PET-MAD": {"starts": 26, "forms": 10}, "r²SCAN": {"forms": 6}}, "forms": [{"form": "A", "Al": {"height_A": -3.18, "neighbours_A": {"Cu": [2.54, 2.54, 2.54, 2.54, 2.54, 2.54, 2.57, 2.57, 2.57, 2.59, 2.59, 2.59]}, "next_atom_beyond_those_A": 3.53, "Voronoi_volume_A3": 11.9, "from_the_nearest_Cu_site_A": 0.03}, "over_the_lowest_form_eV": {"r²SCAN": 0.0}}, {"form": "B", "Al": {"height_A": -3.22, "neighbours_A": {"Cu": [2.53, 2.53, 2.54, 2.54, 2.54, 2.55, 2.55, 2.56, 2.57, 2.57, 2.57, 2.6]}, "next_atom_beyond_those_A": 3.53, "Voronoi_volume_A3": 11.8, "from_the_nearest_Cu_site_A": 0.04}, "over_the_lowest_form_eV": {"r²SCAN": 0.04}}, {"form": "C", "Al": {"height_A": -3.25, "neighbours_A": {"Cu": [2.52, 2.53, 2.54, 2.54, 2.54, 2.54, 2.54, 2.55, 2.55, 2.56, 2.58, 2.59]}, "next_atom_beyond_those_A": 3.57, "Voronoi_volume_A3": 11.7, "from_the_nearest_Cu_site_A": 0.02}, "over_the_lowest_form_eV": {"r²SCAN": 0.08}}], "lowest_form_over_the_lowest_state_of_Al_here_eV": {"r²SCAN": 0.0, "PBEsol": 0.0, "RPBE": 0.0}}, {"defect": "Al in place of Cu, with one Cu vacancy", "searched": {"PET-MAD": {"starts": 240, "forms": 210, "paths": 613}, "r²SCAN": {"forms": 45, "paths": 15, "further_tops_looked_at": 27}}, "forms": [{"form": "A", "Al": {"height_A": -3.17, "neighbours_A": {"Cu": [2.51, 2.51, 2.55, 2.55, 2.56, 2.56, 2.57, 2.57, 2.6, 2.6, 2.61]}, "next_atom_beyond_those_A": 3.41, "Voronoi_volume_A3": 12.9, "from_the_nearest_Cu_site_A": 0.06}, "emptiest_Cu_site_before_it_was_emptied": {"height_A": -3.25, "neighbours_A": {"Cu": [2.52, 2.52, 2.52, 2.52, 2.52, 2.53, 2.53, 2.53, 2.54, 2.54, 2.56, 2.59]}, "next_atom_beyond_those_A": 3.54, "Voronoi_volume_A3": 11.5}, "nearest_atom_to_that_site_now_A": 2.42, "Al_to_that_A": 2.48, "over_the_lowest_form_eV": {"r²SCAN": 0.0}}, {"form": "B", "Al": {"height_A": -3.24, "neighbours_A": {"Cu": [2.51, 2.52, 2.53, 2.53, 2.53, 2.54, 2.56, 2.56, 2.56, 2.58, 2.63]}, "next_atom_beyond_those_A": 3.42, "Voronoi_volume_A3": 12.7, "from_the_nearest_Cu_site_A": 0.06}, "emptiest_Cu_site_before_it_was_emptied": {"height_A": -3.31, "neighbours_A": {"Cu": [2.49, 2.5, 2.5, 2.51, 2.52, 2.53, 2.53, 2.53, 2.54, 2.54, 2.54, 2.55]}, "next_atom_beyond_those_A": 3.53, "Voronoi_volume_A3": 11.4}, "nearest_atom_to_that_site_now_A": 2.42, "Al_to_that_A": 2.51, "over_the_lowest_form_eV": {"r²SCAN": 0.05}}, {"form": "C", "Al": {"height_A": -3.3, "neighbours_A": {"Cu": [2.49, 2.5, 2.5, 2.51, 2.53, 2.55, 2.56, 2.57, 2.57, 2.58, 2.61]}, "next_atom_beyond_those_A": 3.43, "Voronoi_volume_A3": 12.6, "from_the_nearest_Cu_site_A": 0.09}, "emptiest_Cu_site_before_it_was_emptied": {"height_A": -3.26, "neighbours_A": {"Cu": [2.51, 2.52, 2.52, 2.52, 2.52, 2.53, 2.53, 2.53, 2.54, 2.54, 2.54, 2.6]}, "next_atom_beyond_those_A": 3.52, "Voronoi_volume_A3": 11.5}, "nearest_atom_to_that_site_now_A": 2.45, "Al_to_that_A": 2.45, "over_the_lowest_form_eV": {"r²SCAN": 0.11}}], "lowest_form_over_the_lowest_state_of_Al_here_eV": {"r²SCAN": 1.08, "PBEsol": 1.15, "RPBE": 0.97}, "main_hops": [{"hop": 1, "between_forms": ["one that isn't listed", "one that isn't listed"], "atoms_that_move_A": [["Al", 2.38]], "Al_at_the_top": {"height_A": -3.28, "neighbours_A": {"Cu": [2.33, 2.35, 2.36, 2.38, 2.65, 2.67, 2.69, 2.74]}, "next_atom_beyond_those_A": 3.26, "Voronoi_volume_A3": 14.4}, "top_over_the_lowest_form_eV": {"r²SCAN": 0.75}}, {"hop": 2, "between_forms": ["one that isn't listed", "one that isn't listed"], "atoms_that_move_A": [["Cu", 2.37]], "Cu_at_the_top": {"height_A": -2.22, "neighbours_A": {"Cu": [2.36, 2.37, 2.37, 2.4, 2.66, 2.73, 2.77], "Al": [2.73]}, "next_atom_beyond_those_A": 3.15, "Voronoi_volume_A3": 15.0}, "top_over_the_lowest_form_eV": {"r²SCAN": 0.75}}, {"hop": 3, "between_forms": ["B", "C"], "atoms_that_move_A": [["Al", 2.42]], "Al_at_the_top": {"height_A": -3.31, "neighbours_A": {"Cu": [2.34, 2.34, 2.35, 2.38, 2.65, 2.66, 2.69, 2.71]}, "next_atom_beyond_those_A": 3.25, "Voronoi_volume_A3": 14.3}, "top_over_its_two_ends_eV": {"r²SCAN": [0.72, 0.66]}, "top_over_the_lowest_form_eV": {"r²SCAN": 0.76}}, {"hop": 4, "between_forms": ["one that isn't listed", "one that isn't listed"], "atoms_that_move_A": [["Cu", 2.49]], "Cu_at_the_top": {"height_A": -1.1, "neighbours_A": {"Cu": [2.32, 2.35, 2.41, 2.77], "Al": [2.64, 2.74, 2.81]}, "next_atom_beyond_those_A": 3.14, "Voronoi_volume_A3": 15.7}, "top_over_the_lowest_form_eV": {"r²SCAN": 0.77}}], "lowest_route_along_[-101]": {"hops_in_a_repeat": 20, "repeat_A": {"[-101]": 8.85, "[1-21]": 2.19}, "highest_hop": 4, "migration_barrier_eV": {"r²SCAN": 0.77, "PBEsol": 0.71, "RPBE": 0.65}}, "lowest_route_along_[1-21]": {"hops_in_a_repeat": 20, "repeat_A": {"[-101]": 8.85, "[1-21]": 2.19}, "highest_hop": 4, "migration_barrier_eV": {"r²SCAN": 0.77, "PBEsol": 0.71, "RPBE": 0.65}}}, {"defect": "Al as an interstitial, or on a site beside an interstitial Cu atom", "not_calculated": "The learned potential put this defect's forms, and any routes that it found, over 1 eV above another's."}], "result": {"in the perfect crystal": {"carried_in_r²SCAN_by": "Al in place of Cu, with one Cu vacancy", "activation_energy_eV": {"r²SCAN": 1.88, "PBEsol": 1.98, "RPBE": 1.64}}, "along [-101]": {"carried_in_r²SCAN_by": "Al in place of Cu, with one Cu vacancy", "activation_energy_eV": {"r²SCAN": 1.85, "PBEsol": 1.86, "RPBE": 1.62}}, "along [1-21]": {"carried_in_r²SCAN_by": "Al in place of Cu, with one Cu vacancy", "activation_energy_eV": {"r²SCAN": 1.85, "PBEsol": 1.86, "RPBE": 1.62}}, "segregation_energy_eV_negative_if_bound": {"r²SCAN": 0.01, "PBEsol": 0.01, "RPBE": 0.0}, "easiest_top_over_the_lowest_state_in_the_perfect_crystal_eV": {"r²SCAN": 1.85, "PBEsol": 1.87, "RPBE": 1.61}, "easiest_direction_less_the_perfect_crystal_eV": {"r²SCAN": -0.04, "PBEsol": -0.13, "RPBE": -0.02}, "agreement": "In PBEsol the activation energy is lower along the interface. In r²SCAN and RPBE the difference is within 0.05 eV of zero. They span 0.11 eV, or 85% of the largest.", "with_the_segregation_energy_counted": {"about": "That difference plus the segregation energy is the change in the activation energy of the flux of Al, while it's dilute and in equilibrium with the perfect crystal. A strongly bound one soon fills its sites, and then gains less.", "easiest_direction_less_the_perfect_crystal_eV": {"r²SCAN": -0.03, "PBEsol": -0.12, "RPBE": -0.02}, "agreement": "In PBEsol that flux has a lower activation energy along the interface. In r²SCAN and RPBE the difference is within 0.05 eV of zero. They span 0.10 eV, or 83% of the largest."}, "log10_rates": {"about": "The common logarithm of (kT/h) exp(−E/kT), per second, with that activation energy as E. The prefactor is assumed, and entropies and correlation are left out, so it may be off by a few powers of ten.", "at_100_C": {"easiest direction": {"r²SCAN": -12.1, "PBEsol": -12.2, "RPBE": -9.0, "spread": 3.2}, "perfect crystal": {"r²SCAN": -12.5, "PBEsol": -13.9, "RPBE": -9.3, "spread": 4.6}}, "at_400_C": {"easiest direction": {"r²SCAN": -0.7, "PBEsol": -0.8, "RPBE": 1.0, "spread": 1.8}, "perfect crystal": {"r²SCAN": -0.9, "PBEsol": -1.7, "RPBE": 0.9, "spread": 2.6}}}}, "structures": {"of": "Al in place of Cu, with one Cu vacancy, at the interface, relaxed in r²SCAN", "cell_A": [[8.849, 2.1896, 0.0], [-6.3207, 6.5687, 0.0], [0.0, 0.0, 24.834]], "interface_at_z_A": 12.42, "symbols": "Al Al Al Al Al Al Al Al Al N N N N N N N N N Cu Cu Cu Cu Cu Cu Cu Cu Cu Cu Cu Cu Cu Al Al Al Al Al Al Al Al Al N N N N N N N N N Al Al Al Al Al Al Al Al Al N N N N N N N N N Al Al Al Al Al Al Al Al Al N N N N N N N N N Cu Cu Cu Cu Cu Cu Cu Cu Cu Cu Cu Cu Cu Cu Cu Cu Cu Cu Cu Cu Cu Cu Cu Cu Cu Cu Cu Cu Cu Cu Cu Cu Cu Cu Cu Cu Cu Cu Cu Cu Cu Cu Cu Cu Cu Cu Cu Cu Cu Cu Cu Cu Cu Cu Cu Cu Cu Cu Cu Cu Cu Cu Cu Cu Cu Cu Cu Cu Cu Cu Cu Cu Cu Cu Cu Cu Al", "lowest_form_A": [[5.48, 3.16, 21.19], [3.37, 5.35, 21.19], [2.53, 2.42, 21.19], [1.27, 7.54, 21.16], [0.42, 4.62, 21.19], [-0.42, 1.7, 21.16], [-1.68, 6.8, 21.19], [-2.52, 3.89, 21.19], [-4.64, 6.07, 21.16], [-0.42, 8.02, 21.77], [3.8, 3.64, 21.85], [-3.37, 7.29, 21.77], [1.68, 5.84, 21.77], [0.85, 2.91, 21.77], [2.53, 8.75, 21.7], [-1.26, 5.1, 21.88], [-2.1, 2.18, 21.77], [4.64, 6.56, 21.77], [5.02, 4.36, 23.67], [3.93, 6.62, 23.66], [2.53, 8.75, 23.65], [-1.42, 2.16, 23.68], [-2.51, 4.45, 23.75], [-3.72, 6.71, 23.68], [1.15, 2.27, 23.66], [-0.07, 4.35, 23.75], [-1.2, 6.51, 23.75], [3.81, 2.22, 23.67], [2.56, 4.34, 23.67], [1.36, 6.43, 23.68], [6.31, 2.04, 23.66], [-0.42, 8.01, 13.6], [3.79, 3.65, 13.58], [2.96, 0.74, 13.56], [1.69, 5.81, 13.59], [0.83, 2.91, 13.59], [2.52, 8.75, 13.6], [-1.26, 5.09, 13.61], [6.72, 4.37, 13.59], [-4.21, 4.37, 13.59], [5.47, 3.15, 14.24], [3.37, 5.35, 14.25], [2.52, 2.43, 14.23], [1.26, 7.52, 14.24], [0.42, 4.61, 14.26], [-0.44, 1.7, 14.24], [-1.68, 6.8, 14.25], [-2.53, 3.89, 14.26], [-4.63, 6.09, 14.22], [5.48, 3.16, 16.15], [3.37, 5.34, 16.15], [2.53, 2.42, 16.14], [1.26, 7.53, 16.15], [0.42, 4.61, 16.16], [-0.43, 1.7, 16.15], [-1.68, 6.8, 16.15], [-2.53, 3.89, 16.16], [-4.63, 6.08, 16.14], [-0.42, 8.02, 16.76], [3.79, 3.64, 16.76], [-3.37, 7.29, 16.76], [1.68, 5.83, 16.77], [0.84, 2.91, 16.76], [2.53, 8.75, 16.75], [-1.26, 5.1, 16.77], [6.74, 4.37, 16.76], [4.63, 6.56, 16.76], [-0.42, 8.02, 18.67], [3.79, 3.64, 18.66], [-3.37, 7.29, 18.66], [1.68, 5.83, 18.67], [0.85, 2.91, 18.67], [2.53, 8.75, 18.66], [-1.26, 5.1, 18.66], [6.74, 4.38, 18.67], [4.64, 6.56, 18.67], [5.47, 3.16, 19.28], [3.37, 5.34, 19.28], [2.54, 2.43, 19.28], [1.26, 7.53, 19.26], [0.42, 4.62, 19.28], [-0.42, 1.7, 19.26], [-1.68, 6.8, 19.28], [-2.52, 3.89, 19.28], [-4.63, 6.08, 19.26], [6.31, 3.6, 0.88], [5.08, 5.82, 0.9], [-5.04, 5.85, 0.86], [-0.02, 1.45, 0.86], [-1.27, 3.62, 0.94], [-2.54, 5.86, 0.94], [2.5, 1.49, 0.89], [1.27, 3.66, 0.9], [0.03, 5.84, 0.94], [5.04, 1.45, 0.9], [3.8, 3.64, 0.91], [2.58, 5.84, 0.88], [1.28, 8.0, 0.86], [7.59, 2.91, 2.95], [-2.52, 2.91, 2.98], [-3.79, 5.1, 2.97], [1.27, 0.72, 2.96], [0.01, 2.91, 2.97], [-1.25, 5.1, 2.99], [-2.52, 7.3, 2.98], [2.54, 2.91, 2.98], [1.28, 5.1, 2.98], [0.01, 7.3, 2.98], [5.06, 2.91, 2.98], [3.8, 5.1, 2.97], [2.54, 7.3, 2.95], [-2.52, 4.38, 5.04], [-3.78, 6.57, 5.03], [1.27, 2.18, 5.03], [0.01, 4.37, 5.05], [-1.25, 6.56, 5.06], [3.8, 2.18, 5.05], [2.54, 4.37, 5.03], [1.27, 6.56, 5.03], [6.32, 2.18, 5.03], [5.06, 4.38, 5.04], [3.8, 6.56, 5.02], [2.53, 8.75, 5.02], [-1.26, 2.18, 5.03], [-1.26, 3.64, 7.12], [-2.52, 5.85, 7.12], [2.55, 1.45, 7.1], [1.29, 3.63, 7.11], [0.0, 5.83, 7.12], [5.05, 1.45, 7.14], [3.81, 3.63, 7.11], [2.54, 5.82, 7.08], [1.26, 8.02, 7.08], [6.32, 3.64, 7.1], [5.06, 5.83, 7.1], [-5.04, 5.84, 7.08], [0.01, 1.45, 7.08], [0.04, 2.92, 9.17], [2.58, 2.88, 9.16], [1.29, 5.1, 9.18], [-0.0, 7.32, 9.17], [5.06, 2.91, 9.17], [3.8, 5.07, 9.15], [2.55, 7.28, 9.11], [7.6, 2.92, 9.12], [-2.51, 2.91, 9.18], [-3.79, 5.08, 9.14], [1.32, 0.72, 9.11], [1.32, 2.16, 11.2], [0.04, 4.38, 11.35], [-1.23, 6.6, 11.36], [3.84, 2.17, 11.28], [2.54, 4.37, 11.28], [1.29, 6.59, 11.21], [6.37, 2.22, 11.21], [5.07, 4.38, 11.28], [3.8, 6.57, 11.19], [2.58, 8.76, 11.11], [-1.21, 2.19, 11.23], [-2.52, 4.37, 11.33], [-3.73, 6.57, 11.15], [-1.28, 5.16, 9.24]], "top_of_the_easiest_route_A": [[5.48, 3.16, 21.19], [3.37, 5.35, 21.19], [2.53, 2.42, 21.19], [1.27, 7.54, 21.16], [0.42, 4.62, 21.19], [-0.42, 1.7, 21.16], [-1.68, 6.8, 21.19], [-2.52, 3.89, 21.19], [-4.64, 6.07, 21.16], [-0.42, 8.02, 21.77], [3.8, 3.64, 21.85], [-3.37, 7.29, 21.77], [1.68, 5.84, 21.77], [0.85, 2.91, 21.77], [2.53, 8.75, 21.7], [-1.26, 5.1, 21.88], [-2.1, 2.18, 21.77], [4.64, 6.56, 21.77], [5.02, 4.36, 23.67], [3.93, 6.62, 23.66], [2.53, 8.75, 23.65], [-1.42, 2.16, 23.68], [-2.51, 4.45, 23.75], [-3.72, 6.71, 23.68], [1.15, 2.27, 23.66], [-0.07, 4.35, 23.75], [-1.2, 6.51, 23.75], [3.81, 2.22, 23.67], [2.56, 4.34, 23.67], [1.36, 6.43, 23.68], [6.31, 2.04, 23.66], [-0.36, 8.0, 13.56], [3.82, 3.64, 13.57], [2.99, 0.75, 13.58], [1.73, 5.82, 13.61], [0.87, 2.92, 13.6], [2.53, 8.77, 13.6], [-1.23, 5.1, 13.6], [6.76, 4.38, 13.57], [-4.18, 4.39, 13.6], [5.51, 3.14, 14.21], [3.42, 5.34, 14.25], [2.55, 2.44, 14.25], [1.3, 7.52, 14.26], [0.45, 4.62, 14.26], [-0.4, 1.71, 14.25], [-1.65, 6.81, 14.23], [-2.5, 3.89, 14.24], [-4.62, 6.1, 14.21], [5.5, 3.16, 16.12], [3.4, 5.35, 16.15], [2.55, 2.43, 16.15], [1.29, 7.54, 16.16], [0.44, 4.62, 16.16], [-0.4, 1.7, 16.15], [-1.66, 6.81, 16.14], [-2.51, 3.89, 16.14], [-4.62, 6.09, 16.14], [-0.4, 8.03, 16.76], [3.82, 3.64, 16.76], [-3.35, 7.3, 16.76], [1.71, 5.83, 16.77], [0.87, 2.92, 16.77], [2.55, 8.76, 16.76], [-1.25, 5.11, 16.76], [6.75, 4.38, 16.76], [4.65, 6.57, 16.76], [-0.41, 8.03, 18.66], [3.81, 3.64, 18.66], [-3.36, 7.29, 18.66], [1.7, 5.83, 18.67], [0.86, 2.92, 18.67], [2.54, 8.76, 18.66], [-1.25, 5.11, 18.66], [6.75, 4.38, 18.66], [4.65, 6.56, 18.66], [5.48, 3.16, 19.28], [3.38, 5.34, 19.28], [2.55, 2.43, 19.28], [1.27, 7.54, 19.26], [0.43, 4.62, 19.29], [-0.41, 1.7, 19.26], [-1.67, 6.8, 19.28], [-2.52, 3.89, 19.28], [-4.62, 6.08, 19.26], [6.29, 3.6, 0.88], [5.06, 5.82, 0.9], [-5.07, 5.85, 0.86], [-0.04, 1.45, 0.86], [-1.29, 3.62, 0.94], [-2.56, 5.85, 0.94], [2.48, 1.48, 0.89], [1.25, 3.66, 0.91], [0.01, 5.83, 0.94], [5.02, 1.44, 0.91], [3.78, 3.64, 0.91], [2.56, 5.84, 0.89], [1.26, 8.0, 0.86], [7.55, 2.9, 2.96], [-2.57, 2.89, 2.98], [-3.84, 5.09, 2.97], [1.22, 0.71, 2.96], [-0.04, 2.9, 2.97], [-1.3, 5.09, 2.99], [-2.57, 7.28, 2.99], [2.49, 2.9, 2.97], [1.23, 5.09, 2.99], [-0.04, 7.28, 2.98], [5.02, 2.9, 2.98], [3.75, 5.09, 2.97], [2.49, 7.28, 2.96], [-2.59, 4.36, 5.04], [-3.85, 6.54, 5.04], [1.21, 2.16, 5.02], [-0.06, 4.35, 5.05], [-1.32, 6.54, 5.06], [3.74, 2.16, 5.05], [2.47, 4.35, 5.04], [1.2, 6.54, 5.05], [6.25, 2.16, 5.04], [4.99, 4.36, 5.03], [3.72, 6.54, 5.03], [2.46, 8.73, 5.02], [-1.33, 2.16, 5.03], [-1.35, 3.62, 7.11], [-2.61, 5.8, 7.13], [2.45, 1.42, 7.1], [1.19, 3.61, 7.09], [-0.09, 5.81, 7.14], [4.97, 1.42, 7.14], [3.71, 3.61, 7.11], [2.45, 5.8, 7.11], [1.17, 7.99, 7.1], [6.21, 3.62, 7.08], [4.97, 5.81, 7.1], [-5.14, 5.8, 7.1], [-0.08, 1.44, 7.07], [-0.08, 2.89, 9.14], [-1.36, 5.07, 9.23], [-2.64, 7.24, 9.2], [2.44, 2.85, 9.16], [1.17, 5.03, 9.15], [-0.11, 7.3, 9.27], [4.96, 2.86, 9.2], [3.69, 5.03, 9.17], [7.47, 2.94, 9.08], [-2.65, 2.89, 9.15], [-3.91, 5.05, 9.18], [1.14, 0.68, 9.16], [1.1, 2.05, 11.21], [-0.13, 4.26, 11.31], [-1.38, 6.5, 11.33], [3.67, 2.08, 11.28], [2.42, 4.22, 11.31], [1.11, 6.31, 11.24], [4.96, 4.26, 11.27], [3.63, 6.45, 11.26], [1.21, 8.62, 11.32], [-1.39, 2.2, 11.16], [-2.69, 4.31, 11.33], [-3.95, 6.46, 11.24], [2.4, 7.29, 9.24]]}, "run_times": ["search for forms and paths on the learned potential PET-MAD, 16 runs (107 to 163 atoms): 2 to 5,005 s each on 8 vCPUs (AMD EPYC, Intel Xeon).", "search for forms and paths on the learned potential PET-MAD, 2 runs (162 to 164 atoms): 2,573 to 10,322 s each on 16 vCPUs (AMD EPYC).", "force constants on the learned potential PET-MAD, from which DFT's optimiser starts, 27 runs (162 to 163 atoms): 50 to 303 s each on 8 vCPUs (AMD EPYC, Intel Xeon).", "r²SCAN relaxations of forms, paths and saddles in the DFT code, 26 runs (162 to 163 atoms): 14 to 164 s each on one H100.", "r²SCAN single point, with a search for lower electronic states, in the DFT code, 16 runs (107 to 163 atoms): 37 to 56 s each on one H100.", "PBEsol stresses of the perfect crystal, for its lattice, in the DFT code (1 atoms): 4 s on 16 vCPUs (AMD EPYC).", "PBEsol single point, with a search for lower electronic states, in the DFT code, 11 runs (107 to 163 atoms): 21 to 33 s each on one H100.", "RPBE stresses of the perfect crystal, for its lattice, in the DFT code (1 atoms): 5 s on 16 vCPUs (AMD EPYC).", "RPBE single point, with a search for lower electronic states, in the DFT code, 11 runs (107 to 163 atoms): 24 to 36 s each on one H100.", "r²SCAN relaxations of forms, paths and saddles in the DFT code, 10 runs (107 to 162 atoms): 120 to 1,649 s each on 8 vCPUs (AMD EPYC, AMD EPYC 9755, Intel Xeon).", "r²SCAN single point, with a search for lower electronic states, in the DFT code (163 atoms): 42 s on one H200.", "PBEsol single point, with a search for lower electronic states, in the DFT code (163 atoms): 27 s on one H200.", "RPBE single point, with a search for lower electronic states, in the DFT code (163 atoms): 27 s on one H200."]}